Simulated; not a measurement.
{"film": "amorphous In–Ga–Zn oxide (In:Ga:Zn = 2:1:3)", "defect": "one added F", "series": "Added F atoms in amorphous In–Ga–Zn oxide (In:Ga:Zn = 2:1:3), from site to site", "method": "Plane-wave PAW DFT in our DFT code, at the one k-point (¼, ¼, ¼) and at the film's own fixed lattice. r²SCAN found the structures, with the middle of a smooth cutoff at 330 eV in the searches and then at 540 eV. HSE06, DD-PBE0 and HISS are single points at those structures, at 510 eV. DD-PBE0 has 1/ε∞ = 0.26 of exact exchange, by the film's calculated ε∞, and HISS is a double range-separated hybrid. An even number of electrons was relaxed without spin, and then tested for a lower magnetic state in r²SCAN, but not in the hybrids. \"HSE06, relaxed\" is no single point, but has each structure converged again in HSE06. At each charge DFT relaxed starting structures about the site. Where a first round of those gave a form of the wanted sort, with an even number of electrons, a learned potential proposed more. The lowest form of that sort was taken, which needn't be the lowest in the cell. Where hops were searched, it then settled, step by step, into any lower minimum that it reaches with its charge kept, either over less than 0.2 eV or, if that minimum is no hop away, by a way no higher than its lowest hop. The film wasn't annealed about it. Only the ion F⁻ was searched, between the film's atoms or in the place of an O that it pushes out. The first starts lay within about 3.5 Å of the chosen O, and were followed wherever they relaxed to. A hop moves the defect by over 1.5 Å, or changes which anions are bonded to each other. It keeps its charge all the way, and in r²SCAN has a barrier back of at least 0.15 eV. Ways on which the charge leaves for a band weren't aimed at, and don't count. A move of under 2.5 Å counts only if the ion both loses a metal and gains one. Changing places with an O was hardly searched. A hop may only cross the void that it's in, and leaving that can take several times as much, so the lowest doesn't show how mobile it is. A hop's barrier is r²SCAN's highest saddle over the start, with no zero-point energy or correction for images. Where it has several, those within 0.1 eV of that one were tested too, and some lower ones, as where its prefactor is large. Its rate adds the waiting time over any of them that lengthens the wait by a quarter or more in some method. An untested one may still be the slowest. A rate is along that one way, and counts no time in any minimum but the start. A hop's end may fall further. A single hop may be undone, so these aren't the activation energies of diffusion. Climbing-image nudged elastic bands (NEBs) ran towards the likeliest neighbouring minima. A saddle was sought at each hump, and any that converged was relaxed down both sides, until saddles, or NEBs with no hump, joined the two ends, or a few rounds had run. The lowest hops found are given, with each sort of end in turn. Rates are from harmonic transition-state theory with quantum modes and no thermal expansion, times Skodje and Truhlar's tunnelling factor for a parabolic barrier. A prefactor is one saddle's rate divided by exp(−barrier/kT), so it includes the zero-point energy, which the barrier leaves out. Every method's rate has r²SCAN's prefactor, in which any other mode within 15 cm⁻¹ of zero counts as 15. The modes are the whole cell's, at the lower cutoff. Structures and charges are r²SCAN's. A way that was still unjoined after a few rounds of NEBs was dropped, unless those put it under every joined hop, in which case more were run. In, Ga and Zn count as bonded to O, F or N within 2.65, 2.35 and 2.5 Å, and to Cl within 0.35 more. Two anions are bonded within 2.1 Å, or 2.3 with Cl. A metal's count of O leaves out an added O₂. Its bond to O is broken or made if it passes that length by 0.15 Å on both sides.", "film's_making": "The film is modelled by 7 cubic, periodic and stoichiometric cells of 162 atoms, with no surface and no hydrogen of their own. A learned potential cooled each from a melt, at 10 K/ps from 1,900 to 700 K, at no pressure. 3 more of this film's cells were dropped for beginning to crystallise. r²SCAN relaxed the cells to zero pressure, though a cube keeps a shear stress of about 1 GPa, and aged them: it put a vacancy (neutral, and +2) or a proton at each O, or a hydride beside each metal atom, relaxed, undid that and relaxed again, and kept any form that was over 0.04 eV lower with no O–O or metal–metal bond. A wider search can still find lower ones. A sputtered or ALD film isn't made so, and its structure may differ.", "known_errors": "At 14 sites of seven such defects in two compositions, r²SCAN's search was repeated with about twice the starts and paths. Two, of F and Cl in an O's place, found lower starts and hadn't ended. Of the others' 14 lowest barriers, eight stayed within 0.05 eV, and six fell, by 3 to 23%, so a lower hop is often missed. Converged again in cells four times as large, in r²SCAN at the lower cutoff, 13 barriers moved by 0.06 eV (root mean square; 4% of their mean), and one of them by about 20%. Another, which moves 26 atoms, didn't converge there. At the same structures, 94 r²SCAN barriers, none of them O₂'s, differed in VASP by 0.05 eV (root mean square; 4% of their mean), and the oxide ion's by 9%. Against the RPA at the same structures, 131 barriers of F, Cl, N₂ and the oxide ion differed by 8% in r²SCAN, 4% in HSE06, 5% in DD-PBE0 and 14% in HISS (root mean squares, over their mean of 1.3 eV). These defects' prefactors weren't tested, and nor was the harmonic approximation.", "lab_check": "We know of no measured barrier or rate that is surely this defect's, so these values are unchecked.", "cell": {"atoms": "In24 Ga12 Zn36 O90", "side_Å": 12.71, "film's_density_g/cm³": 6.06}, "site": "cell 5, site 154, an O that was chosen at random, apart from its cell's others", "charges": [{"charge": "−1", "start": {"it_is": "a fluoride ion", "its_anions": [{"atom": "F", "its_metals_(and_how_many_O_each_has)": "Zn at 1.94 Å (3 O), In at 2.35 Å (5 O)", "Bader_charge_e": -0.81}]}, "search": "21 relaxations at neighbouring places, 21 NEBs and 23 saddles, some of which may be the same", "hops": [{"hop": "F moves to another place", "its_move_Å": 4.06, "its_metals": {"kept": "Zn", "lost": "In", "gained": "Zn2"}, "saddles_on_the_way": 1, "film's_change": {"furthest_move": "F by 4.06 Å", "move_over_0.5_Å": "1 F and 2 O", "bonds_broken": "1 Ga–O", "bonds_made": "1 In–O and 2 Zn–O"}, "saddle": {"its_unstable_mode_moves_most": "F", "its_anions": [{"atom": "F", "its_metals_(and_how_many_O_each_has)": "Zn at 2.03 Å (3 O), Zn at 2.10 Å (4 O), Zn at 2.21 Å (4 O)", "Bader_charge_e": -0.8}], "atoms_within_3.5_Å_of_the_moving_F_xyz": "F 0.00 0.00 0.00; Zn 1.60 -1.24 -0.18; Zn -2.07 -0.35 0.14; Zn 0.56 1.22 -1.76; O 2.13 0.42 -1.03; O -1.40 -1.61 1.48; O -2.02 1.47 0.77; Zn 2.32 1.45 0.70; O -2.07 -0.94 -1.71; Ga -0.61 2.33 1.59; O 0.96 2.82 0.76; Zn -1.00 -0.53 2.98; O 1.16 -2.92 0.63; O -1.11 1.94 -2.33; O -0.36 1.26 3.02; Zn -0.79 -3.25 0.19", "imaginary_wavenumber_cm⁻¹": 66}, "end": {"it_is": "a fluoride ion", "its_anions": [{"atom": "F", "its_metals_(and_how_many_O_each_has)": "Zn at 2.02 Å (3 O), Zn at 2.12 Å (4 O), Zn at 2.22 Å (4 O)", "Bader_charge_e": -0.81}]}, "end_over_the_start_eV": {"r²SCAN": 0.29, "HSE06": 0.36, "DD-PBE0": 0.36, "HISS": 0.45, "HSE06, relaxed": 0.36}, "barrier_eV": {"r²SCAN": 0.93, "HSE06": 0.98, "DD-PBE0": 0.98, "HISS": 1.06, "HSE06, relaxed": 0.98}, "barrier's_range_across_methods": {"eV": 0.12, "percent_of_their_mean": 13}, "zero-point_change_eV": -0.01, "rates": {"100 °C": {"prefactor_THz": 3.4, "log10_of_the_rate_per_second": {"r²SCAN": 0.0, "HSE06": -0.7, "DD-PBE0": -0.7, "HISS": -1.7, "HSE06, relaxed": -0.7}, "range_in_decades": 1.7}, "250 °C": {"prefactor_THz": 3.3, "log10_of_the_rate_per_second": {"r²SCAN": 3.5, "HSE06": 3.1, "DD-PBE0": 3.1, "HISS": 2.4, "HSE06, relaxed": 3.1}, "range_in_decades": 1.2}, "400 °C": {"prefactor_THz": 3.3, "log10_of_the_rate_per_second": {"r²SCAN": 5.5, "HSE06": 5.2, "DD-PBE0": 5.2, "HISS": 4.6, "HSE06, relaxed": 5.2}, "range_in_decades": 0.9}}}, {"hop": "F moves to another place", "its_move_Å": 3.4, "its_metals": {"kept": "In", "lost": "Zn", "gained": "In2"}, "saddles_on_the_way": 2, "film's_change": {"furthest_move": "F by 3.40 Å", "move_over_0.5_Å": "1 F, 6 O and 1 Zn", "bonds_broken": "3 In–O and 2 Zn–O", "bonds_made": "3 In–O and 2 Zn–O"}, "saddle": {"its_unstable_mode_moves_most": "F", "its_anions": [{"atom": "F", "its_metals_(and_how_many_O_each_has)": "In at 2.03 Å (5 O), Zn at 2.41 Å (5 O), In at 2.43 Å (5 O), In at 2.52 Å (6 O)", "Bader_charge_e": -0.8}], "atoms_within_3.5_Å_of_the_moving_F_xyz": "F 0.00 0.00 0.00; In 0.96 -0.41 -1.75; Zn -1.33 0.56 1.93; O -0.95 -1.43 1.69; O -2.36 0.55 0.03; In -1.83 -1.59 -0.22; O 2.40 -0.47 0.02; In 1.29 -1.29 1.74; O -0.13 1.44 -2.13; O 0.80 0.78 2.33; O -0.85 -1.51 -2.18; Ga -1.89 1.66 -1.49; Zn 1.15 2.36 1.43", "imaginary_wavenumber_cm⁻¹": 74}, "end": {"it_is": "a fluoride ion", "its_anions": [{"atom": "F", "its_metals_(and_how_many_O_each_has)": "In at 2.13 Å (5 O), In at 2.17 Å (5 O), In at 2.17 Å (5 O)", "Bader_charge_e": -0.8}]}, "end_over_the_start_eV": {"r²SCAN": 0.38, "HSE06": 0.48, "DD-PBE0": 0.49, "HISS": 0.59, "HSE06, relaxed": 0.46}, "barrier_eV": {"r²SCAN": 1.18, "HSE06": 1.23, "DD-PBE0": 1.23, "HISS": 1.34, "HSE06, relaxed": 1.23}, "barrier's_range_across_methods": {"eV": 0.16, "percent_of_their_mean": 13}, "zero-point_change_eV": -0.01, "rates": {"100 °C": {"prefactor_THz": 7.8, "log10_of_the_rate_per_second": {"r²SCAN": -3.0, "HSE06": -3.7, "DD-PBE0": -3.8, "HISS": -5.2, "HSE06, relaxed": -3.7}, "range_in_decades": 2.2}, "250 °C": {"prefactor_THz": 7.8, "log10_of_the_rate_per_second": {"r²SCAN": 1.6, "HSE06": 1.0, "DD-PBE0": 1.0, "HISS": 0.0, "HSE06, relaxed": 1.0}, "range_in_decades": 1.6}, "400 °C": {"prefactor_THz": 7.8, "log10_of_the_rate_per_second": {"r²SCAN": 4.1, "HSE06": 3.7, "DD-PBE0": 3.6, "HISS": 2.8, "HSE06, relaxed": 3.7}, "range_in_decades": 1.2}}}], "barriers_of_the_other_hops_that_were_found,_in_r²SCAN_at_the_lower_cutoff_eV": [1.3, 1.55, 1.72, 1.79, 1.99, 2.03, 2.53]}], "note_on_the_runs": "A run of rough relaxations has up to four, with the time of all and the steps of the longest.", "run_times": ["rough r²SCAN relaxations of a search, in our DFT code, 6 runs (163 atoms): 117 to 951 s each on 4 vCPUs (AMD EPYC, Intel Xeon).", "rough r²SCAN bands, with their saddles and descents, in our DFT code, 21 runs (163 atoms): 211 to 4,130 s each on 4 vCPUs (AMD EPYC, AMD EPYC 9755, Intel Xeon).", "r²SCAN saddle search and single point, in our DFT code, 2 runs (163 atoms): 252 to 369 s each on 8 vCPUs (AMD EPYC 9755).", "single points in HSE06, DD-PBE0, HISS, with the search for lower states, in our DFT code, 4 runs (163 atoms): 38 to 51 s each on one H100.", "HSE06 saddle search and single point, in our DFT code, 2 runs (163 atoms): 30 to 39 s each on one H100.", "r²SCAN relaxation and single point, in our DFT code, 2 runs (163 atoms): 247 to 284 s each on 8 vCPUs (AMD EPYC 9755, Intel Xeon 6975P-C).", "HSE06 relaxation and single point, in our DFT code, 2 runs (163 atoms): 22 to 24 s each on one H100.", "the whole cell's rough r²SCAN force constants, by finite differences, in our DFT code, 3 runs (163 atoms): 193 to 232 s each on one H100."]}